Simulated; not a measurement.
{"series": "Adsorption of the fluoromethanes on bare CoSi₂(111), ending in a Si–Co–Si trilayer", "what_changes": "the number of F", "about": "These values are gathered from the members' own records, and the series may have further members that aren't given here. A pair of members is compared in the methods that have both. The methods disagree on it if two put it in opposite orders, each by more than any stated margin, and it's otherwise too close to tell if one is within that margin. Signs are counted likewise. A percentage is null where the mean size is within the margin. Agreement between methods doesn't show that they're right.", "quantities": [{"quantity": "adsorption energy, in eV", "methods_and_checks": ["Plane-wave PAW DFT, with one adsorbate in a periodic slab's cell. A learned potential proposed the poses, r²SCAN+rVV10 relaxed the best, and the other functionals took its lowest structure, which they relaxed again on metals and left as it was elsewhere, so another form may be lower in them. Each value is for the lowest structure found in which the adsorbate stays whole, counted from the clean slab and the free adsorbate, and is negative for binding. A member that reacted in every start, or in effect in its lowest structure, is missing. Reactions weren't searched for and no barrier was calculated, so a member with no remark on a lower product may be only metastable too. Members can also differ in their cell, as each one's coverage shows, and unlike surfaces in their slab's thickness and in how fully they're ended."], "members": [{"member": "CH4", "note": "0.9 per nm²; no bond to the surface; its class is unchecked against measurements", "r²SCAN+rVV10": -0.12, "rev-vdW-DF2": -0.12, "vdW-DF2": -0.13}, {"member": "CH3F", "note": "0.9 per nm²; no bond to the surface; its class is unchecked against measurements", "r²SCAN+rVV10": -0.2, "rev-vdW-DF2": -0.18, "vdW-DF2": -0.19}, {"member": "CH2F2", "note": "0.9 per nm²; no bond to the surface; its class is unchecked against measurements", "r²SCAN+rVV10": -0.21, "rev-vdW-DF2": -0.18, "vdW-DF2": -0.19}, {"member": "CHF3", "note": "0.9 per nm²; no bond to the surface; its class is unchecked against measurements", "r²SCAN+rVV10": -0.19, "rev-vdW-DF2": -0.16, "vdW-DF2": -0.17}, {"member": "CF4", "note": "0.9 per nm²; no bond to the surface; its class is unchecked against measurements", "r²SCAN+rVV10": -0.18, "rev-vdW-DF2": -0.14, "vdW-DF2": -0.17}], "agreement": {"margin": 0.05, "all methods": {"on_each_member's_sign": {"agree": 5, "disagree": 0}, "on_each_pair's_order": {"agree": 2, "disagree": 0, "too_close_to_tell": 8}}, "rev-vdW-DF2 against r²SCAN+rVV10": {"on_each_member's_sign": {"agree": 5, "disagree": 0}, "on_each_pair's_order": {"agree": 2, "disagree": 0, "too_close_to_tell": 8}, "mean_difference": 0.024, "mean_absolute_difference_as_percent_of_the_mean_size": 13.3, "mean_absolute_difference_in_changes_between_members_as_percent_of_their_mean_size": null}, "vdW-DF2 against r²SCAN+rVV10": {"on_each_member's_sign": {"agree": 5, "disagree": 0}, "on_each_pair's_order": {"agree": 2, "disagree": 0, "too_close_to_tell": 8}, "mean_difference": 0.01, "mean_absolute_difference_as_percent_of_the_mean_size": 7.8, "mean_absolute_difference_in_changes_between_members_as_percent_of_their_mean_size": null}}}]}